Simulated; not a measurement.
{"series": "Thermal ALD from CoCl2 and SiH3N(CH3)2", "what_changes": "the film or its face", "about": "These values are gathered from the members' own records, and the series may have further members that aren't given here. A pair of members is compared in the methods that have both. The methods disagree on it if two put it in opposite orders, each by more than any stated margin, and it's otherwise too close to tell if one is within that margin. Signs are counted likewise. A percentage is null where the mean size is within the margin. Agreement between methods doesn't show that they're right.", "quantities": [{"quantity": "the lowest temperature at which the precursor by itself goes on depositing its metal, or a carbide, nitride, oxide or phosphide of it, in K", "methods_and_checks": ["Our own mean-field simulations of thermal ALD on one face of the film, every 25 °C from 50 to 650 °C, with rate constants from plane-wave DFT: rev-vdW-DF2's structures and vibrations, and each functional's single points. Doses are 10 Pa of the precursor for 2 s and 100 Pa of each co-reactant for 10 s. optB88-vdW is close kin to rev-vdW-DF2, and RPBE has no dispersion, which can give a molecule a false barrier to landing. The model has only the film's own surface and buries free carbon only where a quantity says so, so it can miss the decomposition that ends a real window. It assumes that by-products never return, so that an uphill cycle can run, that a dose of Si or B limits itself, and that just one layer of a compound film can react in a cycle, and mixes freely. It also assumes that H and a co-reactant's own species don't crowd the precursor's, though in DFT's layers they do. Many windows rest on that, so a note gives rev-vdW-DF2's value with shared crowding where it differs. Each cycle has its own list of steps, whose choice can change a carbon-bearing precursor's growth hundreds of times, and decide whether there is any. A full layer can jam, since a step's products need their whole size in it, which can give a false lack of growth. Growth can be very sensitive to those sizes: making one residue 7% smaller cut one cycle's a hundredfold, and giving fragments that differ only in H their own sizes, in place of one, moved some onsets by over 200 K, in several functionals alike. Growth counts as the film's where it's near its composition, the precursor doesn't go on depositing with its residues, and no one foreign solid stays favoured, with over one atom a nm² of its foreign elements on the face, through all the doses (in unlimited growth, the precursor's) of the last cycle, or of most of the last ones where they swing. One usually is after some dose, so a real film may be impure. Growth doesn't count as self-limited where a longer dose of the precursor, or of a co-reactant with Al or Zn, was found to raise the deposit steeply, to several layers. All four functionals put every checked deposition from a halide, a carbonyl or RuO4 too far uphill, by about half of its enthalpy's mean size, so a lack of growth, or etching, may be false even where they agree. This model missed our pass mark against published processes (70% of each outcome right, and temperatures within 50 K, better than guessing their median and 75% in order). So did an earlier version, whose cases guided its changes. It ran at its own doses, on flat faces, and is fitted to no case, but wasn't built blind to any. Growth counted, self-limited or not, at any temperature that the paper tried, unless one foreign solid stayed favoured. The figures are rev-vdW-DF2's. Its new cases are too few for a pass. Of 6 processes that grew the metal, it grew it in 3, but all of those are just old cases with one more dose. In 6 that grew an oxide or a nitride, it grew no metal, but nothing else either. For 7 precursors, its temperatures of decomposition were a mean 219 K from the published ones (42% of the absolute temperature; +162 K with its sign), or 120 K (23%; +40 K) if their carbon can become graphite, against 85 K for guessing their median. Many of the published ones are only upper bounds, and one is disputed. On the old cases, which are no test of the changes, it grew the metal in 19 of the 24 that did (RPBE in 4, and rev-vdW-DF2 in 2 if every adsorbate crowds every other), and wrongly in 3 of the 11 that didn't. It was off by 78 K (16%; +58 K) in 18 lowest reported temperatures of growth, against 47 K for guessing, and by 267 K (50%; +255 K) in 8 of decomposition, or 126 K (24%; +37 K) with graphite, against 86 K. Temperatures outside 50 to 650 °C count as those ends, and without graphite 9 of the 15 precursors didn't decompose below 650 °C. Most of the processes that grew the metal burn the ligands of Ru, Rh or Ir, and none confirms the model's growth from a chloride, or of a silicide or an aluminide. The model also missed our pass mark on published processes for Co, Cu, Ni, Pt, W and four nitrides, with no silicide or aluminide among them. They were listed beforehand, but the model was then changed after runs on closely related cycles, and a few weren't calculated. In rev-vdW-DF2 it grew the metal in 13 of 15 that did (7 if every adsorbate crowds every other, and 4 in RPBE), though two of those were only a Cu precursor's own decomposition. The count stayed at 13 until more of nitrogen's steps were added, which made it 14, but that came after these results had been seen, so the gain is no test. It grew the metal in just 2 of 12 more that had been set aside as poorer tests. It grew a conducting nitride in 2 of 10 that did, and only from 450 °C. Of 28 that gave an oxide, another nitride or nothing, it wrongly grew the conductor in 11 (4 with that crowding), and nothing in 14. With O₂ or O₃ as the only co-reactant, all 12 processes of Co, Cu, Ni and W really gave oxides, but it gave the metal in 7. It was off by a mean 122 K (23% of the absolute temperature; +89 K with its sign) in 11 lowest reported temperatures of growth, most of all on the nitrides, against 79 K for guessing their median. In 11 temperatures of decomposition, many only bounds and none on Cu or Ni, it was off by 264 K (51%; +264 K), or 135 K (26%; +84 K) with graphite, against 66 K. Those figures count as 650 °C the 2 that didn't grow below that, and the 7 that didn't decompose (1 with graphite)."], "members": [{"member": "CoSi(100)", "note": "None up to 923 K in r²SCAN+rVV10 and RPBE. For this halide the functionals may err downhill. rev-vdW-DF2's enthalpy of 1/2 [CoCl2]2(g) → Co(s) + Cl2(g) at 25 °C is 0.99 eV, 40% under ωB97M-V's 1.66 (which uses the metal's measured sublimation), and optB88-vdW's is near it. So their growth, above all by the precursor alone, may be false or begin too cold. Any metal from the precursor by itself grows at this compound face's rates, though it would soon cover the face, so such growth may be false. In rev-vdW-DF2 CoCl2's dose is over 10,000 times its vapour pressure at 50 to 225 °C, so it would probably just condense there. The model doesn't let it, so any growth there may be false.", "rev-vdW-DF2": 623.0, "optB88-vdW": 648.0}, {"member": "CoSi₂(110)", "note": "None up to 923 K in r²SCAN+rVV10 and RPBE. For this halide the functionals may err downhill. rev-vdW-DF2's enthalpy of 1/2 [CoCl2]2(g) → Co(s) + Cl2(g) at 25 °C is 0.99 eV, 40% under ωB97M-V's 1.66 (which uses the metal's measured sublimation), and optB88-vdW's is near it. So their growth, above all by the precursor alone, may be false or begin too cold. Any metal from the precursor by itself grows at this compound face's rates, though it would soon cover the face, so such growth may be false. In rev-vdW-DF2 CoCl2's dose is over 10,000 times its vapour pressure at 50 to 225 °C, so it would probably just condense there. The model doesn't let it, so any growth there may be false.", "rev-vdW-DF2": 523.0, "optB88-vdW": 598.0}, {"member": "CoSi₂(111)", "note": "None up to 923 K in r²SCAN+rVV10 and RPBE. For this halide the functionals may err downhill. rev-vdW-DF2's enthalpy of 1/2 [CoCl2]2(g) → Co(s) + Cl2(g) at 25 °C is 0.99 eV, 40% under ωB97M-V's 1.66 (which uses the metal's measured sublimation), and optB88-vdW's is near it. So their growth, above all by the precursor alone, may be false or begin too cold. Any metal from the precursor by itself grows at this compound face's rates, though it would soon cover the face, so such growth may be false. In rev-vdW-DF2 CoCl2's dose is over 10,000 times its vapour pressure at 50 to 225 °C, so it would probably just condense there. The model doesn't let it, so any growth there may be false. Near or below the simulated amounts of Cl*, DFT's layers rebuild the face or react, so their saturation is unsure, and a real face may go on reacting.", "rev-vdW-DF2": 523.0, "optB88-vdW": 598.0}], "agreement": {"margin": 25.0, "optB88-vdW against rev-vdW-DF2": {"on_each_member's_sign": {"agree": 3, "disagree": 0}, "on_each_pair's_order": {"agree": 2, "disagree": 0, "too_close_to_tell": 1}, "mean_difference": 58.3, "mean_absolute_difference_as_percent_of_the_mean_size": 10.5, "mean_absolute_difference_in_changes_between_members_as_percent_of_their_mean_size": 50.0}}}, {"quantity": "the width of the film's window of self-limited growth up to 400 °C, in K (25 for each temperature in it)", "methods_and_checks": ["Our own mean-field simulations of thermal ALD on one face of the film, every 25 °C from 50 to 650 °C, with rate constants from plane-wave DFT: rev-vdW-DF2's structures and vibrations, and each functional's single points. Doses are 10 Pa of the precursor for 2 s and 100 Pa of each co-reactant for 10 s. optB88-vdW is close kin to rev-vdW-DF2, and RPBE has no dispersion, which can give a molecule a false barrier to landing. The model has only the film's own surface and buries free carbon only where a quantity says so, so it can miss the decomposition that ends a real window. It assumes that by-products never return, so that an uphill cycle can run, that a dose of Si or B limits itself, and that just one layer of a compound film can react in a cycle, and mixes freely. It also assumes that H and a co-reactant's own species don't crowd the precursor's, though in DFT's layers they do. Many windows rest on that, so a note gives rev-vdW-DF2's value with shared crowding where it differs. Each cycle has its own list of steps, whose choice can change a carbon-bearing precursor's growth hundreds of times, and decide whether there is any. A full layer can jam, since a step's products need their whole size in it, which can give a false lack of growth. Growth can be very sensitive to those sizes: making one residue 7% smaller cut one cycle's a hundredfold, and giving fragments that differ only in H their own sizes, in place of one, moved some onsets by over 200 K, in several functionals alike. Growth counts as the film's where it's near its composition, the precursor doesn't go on depositing with its residues, and no one foreign solid stays favoured, with over one atom a nm² of its foreign elements on the face, through all the doses (in unlimited growth, the precursor's) of the last cycle, or of most of the last ones where they swing. One usually is after some dose, so a real film may be impure. Growth doesn't count as self-limited where a longer dose of the precursor, or of a co-reactant with Al or Zn, was found to raise the deposit steeply, to several layers. All four functionals put every checked deposition from a halide, a carbonyl or RuO4 too far uphill, by about half of its enthalpy's mean size, so a lack of growth, or etching, may be false even where they agree. This model missed our pass mark against published processes (70% of each outcome right, and temperatures within 50 K, better than guessing their median and 75% in order). So did an earlier version, whose cases guided its changes. It ran at its own doses, on flat faces, and is fitted to no case, but wasn't built blind to any. Growth counted, self-limited or not, at any temperature that the paper tried, unless one foreign solid stayed favoured. The figures are rev-vdW-DF2's. Its new cases are too few for a pass. Of 6 processes that grew the metal, it grew it in 3, but all of those are just old cases with one more dose. In 6 that grew an oxide or a nitride, it grew no metal, but nothing else either. For 7 precursors, its temperatures of decomposition were a mean 219 K from the published ones (42% of the absolute temperature; +162 K with its sign), or 120 K (23%; +40 K) if their carbon can become graphite, against 85 K for guessing their median. Many of the published ones are only upper bounds, and one is disputed. On the old cases, which are no test of the changes, it grew the metal in 19 of the 24 that did (RPBE in 4, and rev-vdW-DF2 in 2 if every adsorbate crowds every other), and wrongly in 3 of the 11 that didn't. It was off by 78 K (16%; +58 K) in 18 lowest reported temperatures of growth, against 47 K for guessing, and by 267 K (50%; +255 K) in 8 of decomposition, or 126 K (24%; +37 K) with graphite, against 86 K. Temperatures outside 50 to 650 °C count as those ends, and without graphite 9 of the 15 precursors didn't decompose below 650 °C. Most of the processes that grew the metal burn the ligands of Ru, Rh or Ir, and none confirms the model's growth from a chloride, or of a silicide or an aluminide. The model also missed our pass mark on published processes for Co, Cu, Ni, Pt, W and four nitrides, with no silicide or aluminide among them. They were listed beforehand, but the model was then changed after runs on closely related cycles, and a few weren't calculated. In rev-vdW-DF2 it grew the metal in 13 of 15 that did (7 if every adsorbate crowds every other, and 4 in RPBE), though two of those were only a Cu precursor's own decomposition. The count stayed at 13 until more of nitrogen's steps were added, which made it 14, but that came after these results had been seen, so the gain is no test. It grew the metal in just 2 of 12 more that had been set aside as poorer tests. It grew a conducting nitride in 2 of 10 that did, and only from 450 °C. Of 28 that gave an oxide, another nitride or nothing, it wrongly grew the conductor in 11 (4 with that crowding), and nothing in 14. With O₂ or O₃ as the only co-reactant, all 12 processes of Co, Cu, Ni and W really gave oxides, but it gave the metal in 7. It was off by a mean 122 K (23% of the absolute temperature; +89 K with its sign) in 11 lowest reported temperatures of growth, most of all on the nitrides, against 79 K for guessing their median. In 11 temperatures of decomposition, many only bounds and none on Cu or Ni, it was off by 264 K (51%; +264 K), or 135 K (26%; +84 K) with graphite, against 66 K. Those figures count as 650 °C the 2 that didn't grow below that, and the 7 that didn't decompose (1 with graphite)."], "members": [{"member": "CoSi(100)", "note": "For this halide the functionals may err downhill. rev-vdW-DF2's enthalpy of 1/2 [CoCl2]2(g) → Co(s) + Cl2(g) at 25 °C is 0.99 eV, 40% under ωB97M-V's 1.66 (which uses the metal's measured sublimation), and optB88-vdW's is near it. So their growth, above all by the precursor alone, may be false or begin too cold. Any metal from the precursor by itself grows at this compound face's rates, though it would soon cover the face, so such growth may be false. In rev-vdW-DF2 CoCl2's dose is over 10,000 times its vapour pressure at 50 to 225 °C, so it would probably just condense there. The model doesn't let it, so any growth there may be false. At 175 to 225 °C in rev-vdW-DF2; 200 °C in r²SCAN+rVV10 the cycles don't settle, but swing, and their mean is given. Such swings need the model's uniform layer, and may not be real. In rev-vdW-DF2 at 225 to 400 °C a dose converts or removes nearly all of the main solid in the one layer within reach, so with a deeper reach it might go on.", "rev-vdW-DF2": 0.0, "r²SCAN+rVV10": 0.0, "optB88-vdW": 0.0, "RPBE": 0.0}, {"member": "CoSi₂(110)", "note": "For this halide the functionals may err downhill. rev-vdW-DF2's enthalpy of 1/2 [CoCl2]2(g) → Co(s) + Cl2(g) at 25 °C is 0.99 eV, 40% under ωB97M-V's 1.66 (which uses the metal's measured sublimation), and optB88-vdW's is near it. So their growth, above all by the precursor alone, may be false or begin too cold. Any metal from the precursor by itself grows at this compound face's rates, though it would soon cover the face, so such growth may be false. In rev-vdW-DF2 CoCl2's dose is over 10,000 times its vapour pressure at 50 to 225 °C, so it would probably just condense there. The model doesn't let it, so any growth there may be false. In rev-vdW-DF2 at 125 to 400 °C a dose converts or removes nearly all of the main solid in the one layer within reach, so with a deeper reach it might go on.", "rev-vdW-DF2": 0.0, "r²SCAN+rVV10": 0.0, "optB88-vdW": 0.0, "RPBE": 0.0}, {"member": "CoSi₂(111)", "note": "With shared crowding, 0 K. At 250 °C rev-vdW-DF2 favours solid CoCl2 after CoCl2, by 0.08 eV an atom. The model keeps such atoms on top, for another dose to remove, so a real film may be less pure, or that solid. For this halide the functionals may err downhill. rev-vdW-DF2's enthalpy of 1/2 [CoCl2]2(g) → Co(s) + Cl2(g) at 25 °C is 0.99 eV, 40% under ωB97M-V's 1.66 (which uses the metal's measured sublimation), and optB88-vdW's is near it. So their growth, above all by the precursor alone, may be false or begin too cold. Any metal from the precursor by itself grows at this compound face's rates, though it would soon cover the face, so such growth may be false. In rev-vdW-DF2 CoCl2's dose is over 10,000 times its vapour pressure at 50 to 225 °C, so it would probably just condense there. The model doesn't let it, so any growth there may be false. Growth counts as self-limited at 625 to 650 °C in r²SCAN+rVV10, though it's unlimited at a lower temperature. Only thresholds tell the two apart, so it may still rise in step with the dose. At 175 to 200 °C in rev-vdW-DF2; 250 °C in r²SCAN+rVV10; 225 °C in optB88-vdW the cycles don't settle, but swing, and their mean is given. Such swings need the model's uniform layer, and may not be real. In rev-vdW-DF2 at 175 to 400 °C a dose converts or removes nearly all of the main solid in the one layer within reach, so with a deeper reach it might go on. Near or below the simulated amounts of Cl*, DFT's layers rebuild the face or react, so their saturation is unsure, and a real face may go on reacting.", "rev-vdW-DF2": 75.0, "r²SCAN+rVV10": 175.0, "optB88-vdW": 50.0, "RPBE": 0.0}], "agreement": {"margin": 25.0, "all methods but RPBE": {"on_each_member's_sign": {"agree": 1, "disagree": 0, "too_close_to_tell": 2}, "on_each_pair's_order": {"agree": 2, "disagree": 0, "too_close_to_tell": 1}}, "all methods": {"on_each_member's_sign": {"agree": 0, "disagree": 0, "too_close_to_tell": 3}, "on_each_pair's_order": {"agree": 0, "disagree": 0, "too_close_to_tell": 3}}, "r²SCAN+rVV10 against rev-vdW-DF2": {"on_each_member's_sign": {"agree": 1, "disagree": 0, "too_close_to_tell": 2}, "on_each_pair's_order": {"agree": 2, "disagree": 0, "too_close_to_tell": 1}, "mean_difference": 33.3, "mean_absolute_difference_as_percent_of_the_mean_size": null, "mean_absolute_difference_in_changes_between_members_as_percent_of_their_mean_size": 133.3}, "optB88-vdW against rev-vdW-DF2": {"on_each_member's_sign": {"agree": 1, "disagree": 0, "too_close_to_tell": 2}, "on_each_pair's_order": {"agree": 2, "disagree": 0, "too_close_to_tell": 1}, "mean_difference": -8.33, "mean_absolute_difference_as_percent_of_the_mean_size": null, "mean_absolute_difference_in_changes_between_members_as_percent_of_their_mean_size": 33.3}, "RPBE against rev-vdW-DF2": {"on_each_member's_sign": {"agree": 0, "disagree": 0, "too_close_to_tell": 3}, "on_each_pair's_order": {"agree": 0, "disagree": 0, "too_close_to_tell": 3}, "mean_difference": -25.0, "mean_absolute_difference_as_percent_of_the_mean_size": null, "mean_absolute_difference_in_changes_between_members_as_percent_of_their_mean_size": 100.0}}}]}